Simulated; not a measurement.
{"series": "Adsorption of the compounds MCl5 on β-Si₃N₄(0001) with 6.0 OH and 6.0 NH per nm²", "what_changes": "the central atom M", "about": "These values are gathered from the members' own records, and the series may have further members that aren't given here. A pair of members is compared in the methods that have both. The methods disagree on it if two put it in opposite orders, each by more than any stated margin, and it's otherwise too close to tell if one is within that margin. Signs are counted likewise. A percentage is null where the mean size is within the margin. Agreement between methods doesn't show that they're right.", "quantities": [{"quantity": "adsorption energy, in eV", "methods_and_checks": ["Plane-wave PAW DFT, with one adsorbate in a periodic slab's cell. A learned potential proposed the poses, r²SCAN+rVV10 relaxed the best, and the other functionals took its lowest structure, which they relaxed again on metals and left as it was elsewhere, so another form may be lower in them. Each value is for the lowest structure found in which the adsorbate stays whole, counted from the clean slab and the free adsorbate, and is negative for binding. A member that reacted in every start, or in effect in its lowest structure, is missing. Reactions weren't searched for and no barrier was calculated, so a member with no remark on a lower product may be only metastable too. Members can also differ in their cell, as each one's coverage shows, and unlike surfaces in their slab's thickness and in how fully they're ended."], "members": [{"member": "MoCl5", "note": "0.7 per nm²; Mo bonded to the surface's O at 1.87 Å, hydrogen-bonded, with 2 O–H bonds of the slab opened; counted from a metastable form of the clean slab; its class is unchecked against measurements", "r²SCAN+rVV10": -1.75, "rev-vdW-DF2": -1.49, "RPBE-D3": -1.39, "HSE06-D3": -1.89, "ωB97M-V": -1.82}, {"member": "TaCl5", "note": "0.7 per nm²; Ta bonded to the surface's O at 2.00 Å, hydrogen-bonded, with 1 O–H bond of the slab opened; counted from a metastable form of the clean slab; its class is unchecked against measurements", "r²SCAN+rVV10": -1.48, "rev-vdW-DF2": -1.21, "RPBE-D3": -1.13, "HSE06-D3": -1.6, "ωB97M-V": -1.6}, {"member": "WCl5", "note": "0.7 per nm²; W bonded to the surface's O at 1.91 Å, hydrogen-bonded, with 1 O–H bond of the slab opened; counted from a metastable form of the clean slab; its class is unchecked against measurements", "r²SCAN+rVV10": -1.71, "rev-vdW-DF2": -1.41, "RPBE-D3": -1.38, "HSE06-D3": -1.86, "ωB97M-V": -1.86}], "agreement": {"margin": 0.05, "all methods": {"on_each_member's_sign": {"agree": 3, "disagree": 0}, "on_each_pair's_order": {"agree": 2, "disagree": 0, "too_close_to_tell": 1}}, "rev-vdW-DF2 against r²SCAN+rVV10": {"on_each_member's_sign": {"agree": 3, "disagree": 0}, "on_each_pair's_order": {"agree": 2, "disagree": 0, "too_close_to_tell": 1}, "mean_difference": 0.277, "mean_absolute_difference_as_percent_of_the_mean_size": 16.8, "mean_absolute_difference_in_changes_between_members_as_percent_of_their_mean_size": 14.8}, "RPBE-D3 against r²SCAN+rVV10": {"on_each_member's_sign": {"agree": 3, "disagree": 0}, "on_each_pair's_order": {"agree": 2, "disagree": 0, "too_close_to_tell": 1}, "mean_difference": 0.347, "mean_absolute_difference_as_percent_of_the_mean_size": 21.1, "mean_absolute_difference_in_changes_between_members_as_percent_of_their_mean_size": 11.1}, "HSE06-D3 against r²SCAN+rVV10": {"on_each_member's_sign": {"agree": 3, "disagree": 0}, "on_each_pair's_order": {"agree": 2, "disagree": 0, "too_close_to_tell": 1}, "mean_difference": -0.137, "mean_absolute_difference_as_percent_of_the_mean_size": 8.3, "mean_absolute_difference_in_changes_between_members_as_percent_of_their_mean_size": 11.1}, "ωB97M-V against r²SCAN+rVV10": {"on_each_member's_sign": {"agree": 3, "disagree": 0}, "on_each_pair's_order": {"agree": 2, "disagree": 0, "too_close_to_tell": 1}, "mean_difference": -0.113, "mean_absolute_difference_as_percent_of_the_mean_size": 6.9, "mean_absolute_difference_in_changes_between_members_as_percent_of_their_mean_size": 29.6}}}]}